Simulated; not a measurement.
{"reaction": "RuCp2 + Si(NH2)4 → Ru(NH2)Cp + Si(NH2)3(cyclo[CHCHCHCHCH])", "site": "Si(NH2)4 stands for an amino group. The surface is silicon nitride.", "what": "Exchange. It breaks Ru–C and Si–N, and makes Ru–N and Si–C.", "abbreviations": {"Cp": "cyclopentadienyl, C5H5"}, "about": "In area-selective deposition, unwanted growth often starts at a few sites or flaws of the surface that should stay bare. This is one first reaction at such a site, of a precursor, a fragment of one, an inhibitor, a co-reactant or a by-product. The second reactant is a small molecule that stands for one site of a surface, and its other groups only cap the bonds that would go on into the solid. It's free in the gas, so it lacks the solid's stiffness, crowding and neighbouring sites, and a cap that bends round and binds can set a value or a trend. Each molecule is taken as a monomer, though some dimerise, as many of Al's do. The entropies and rates are those of two free molecules, so they don't give a chance of sticking to a surface. The reaction was listed by rule, so the same pair may react faster in another way, and its molecules may never have been made. A complex may be held by a cap, and needn't be the lowest. Formulas show which atoms were joined at the start, and no multiple bonds.", "method": {"program": "PySCF 2.15.1, in Gaussian basis sets with density fitting. Elements beyond Kr have scalar-relativistic core potentials, and lighter ones no relativity.", "search": "The learned potential OrbMol-v2 searched each molecule's shapes, conformers and spins. It sought the path from random guesses with the bonds half made, and by drawing the free molecules together, and followed each saddle down on both sides. Isomers of one complex are taken to interconvert freely.", "structures": "The lowest few forms of each molecule and the lowest path's saddles were relaxed in ωB97X-D3(BJ), in def2-TZVP with def2-SVP on C and H. So were that path's intermediates, and the reactants' complex and the deepest one where the potential binds them by over 34 kJ/mol, in one whole spin. That functional also gave the harmonic vibrations (by finite differences), the dipoles, the Mayer bond orders and the Hirshfeld charges, whose free atoms are spherical, spin-restricted Hartree–Fock ones.", "energies": "Single points on those structures in def2-TZVPD, with no counterpoise correction. ωB97M-V is the main method, and each molecule has the spin that is lowest in it. Open shells are unrestricted, and so is a singlet saddle, pair's complex or molecule with a partly filled d shell, where ωB97X-D3(BJ) finds that lower. Those states were tested for stability only in that functional, from which the others start. The d⁰ molecules of Cr, Ru and Os were tested too, unless a doubt says otherwise, but are taken as open shells only where all four functionals prefer that by 8 kJ/mol or more, since exact exchange favours it. Other singlet molecules are restricted and untested. r²SCAN has no exact exchange, and usually puts barriers too low. Spin–orbit coupling is left out, but for the levels of free O, OH and halogen atoms, which are from separate first-order PBE0 runs in our DFT code.", "thermal_terms": "Ideal gases at 1 bar, of rigid rotors with unscaled harmonic vibrations, each in one conformer. The entropy of modes under about 100 cm⁻¹ is damped by Grimme's formula. All the methods share these terms.", "rates": "Transition-state theory from the free reactants over each saddle, with Eckart's tunnelling. That is in series with their meeting, as hard spheres 5 Å across, and with the products' parting, by detailed balance with such a meeting (or for a single product, with its falling apart at kT/h). They're forward rates, in the limit of high pressure, with any complex in a steady state. An error of 10 kJ/mol changes one eightfold at 300 °C. The shared entropies' error can be tenfold too, and isn't in the spread.", "starts": "The second search also started from saddles that further searches had found on the potential, mostly by starting from the same molecule's at other sites."}, "known_errors": ["Against measurements on small molecules, ωB97M-V missed three of our five marks. Its reaction enthalpies are off by 7 kJ/mol on average (8%) in 27 cases with no transition metal, which passed, and by 20 (24%) in 14 with one, which missed. Its 16 rates of abstraction are off threefold on average, which passed. Its 12 other rates are off twentyfold, and their changes between like cases by 106%, which missed. The worst are its only two of transition metals: Ti(NMe2)4 with NH3 is ten million times too slow, for no known reason, and Fe(CO)4 with H2, which changes spin, 20,000 times too fast. Its 20 activation energies are off by 7 kJ/mol (42%), which missed. In that order CCSD(T), which lacks that Ti case, is off by 6%, 16%, elevenfold, eightfold and 21%. Four more cases have no calculated rate. Nearly all the rates are of silanes and germanes, and none is of Mo, W, Ru, Rh or Ir, nor of an exchange between centres, a silylation, an addition to an oxo or a transfer of O.", "In 47 random cases with a rate, most of them small, a separate search from other random starts gave one over ten times higher in 1 (2%), by 300,000 times, and over ten times lower in 2.", "DFT refines only the potential's lowest saddle for a stage, unless that fails. ", "No site's model was checked against a measurement on a surface. So a small difference between two sites may be chance."], "molecules": {"RuCp2": {"spin": "singlet", "reacting_bonds": ["Ru–C 2.17 Å, order 0.49; summed over that group's 5 donor atoms, 2.44"], "charges_e": ["Ru +0.30"], "dipole_D": 0.0, "symmetry_number": 10}, "Si(NH2)4": {"spin": "singlet", "reacting_bonds": ["Si–N 1.72 Å, order 1.18"], "charges_e": ["Si +0.46"], "dipole_D": 0.01, "symmetry_number": 4}, "Ru(NH2)Cp": {"spin": "singlet", "reacting_bonds": ["Ru–N 1.90 Å, order 0.90"], "charges_e": ["Ru +0.33"], "dipole_D": 0.41, "symmetry_number": 1}, "Si(NH2)3(cyclo[CHCHCHCHCH])": {"spin": "singlet", "reacting_bonds": ["Si–C 1.91 Å, order 0.92"], "charges_e": ["Si +0.45"], "dipole_D": 1.3, "symmetry_number": 1}}, "reaction_enthalpy_at_298_K_kJ_mol": {"ωB97M-V": 347.6, "PW6B95-D3(BJ)": 349.3, "PBE0-D3(BJ)": 340.3, "r²SCAN-D4": 335.2, "range": "14.1 kJ/mol, 4% of their mean size", "signs": "agree"}, "of_which_zero_point_kJ_mol": -9.4, "reaction_entropy_at_298_K_J_mol_K": 75.6, "ωB97M-V_reaction_free_energy_at_1_bar_kJ_mol": {"100 °C": 320.0, "200 °C": 313.2, "300 °C": 306.4, "400 °C": 299.8}, "paths": [{"whole_spin": "singlet", "tries": 228, "path": "The lowest that one search found. A lower one may exist.", "another_search": "Those tries were in two searches, and the other's path is 2.2 powers of ten slower at 300 °C in ωB97M-V.", "stages": [{"saddle_between": "the reactants' complex and an intermediate with both the old and the new bonds, by descents on the potential, whose saddle is like this one", "imaginary_mode_cm-1": "94i", "enthalpy_over_the_free_reactants_at_298_K_kJ_mol": {"ωB97M-V": 240.2, "PW6B95-D3(BJ)": 239.7, "PBE0-D3(BJ)": 227.8, "r²SCAN-D4": 217.1, "range": "23.1 kJ/mol, 10% of their mean size", "signs": "agree"}, "of_which_zero_point_kJ_mol": 4.8, "entropy_at_298_K_J_mol_K": -172.2, "parting": ["Ru–C 2.13 Å, order 0.52; summed over that group's 5 donor atoms, 1.62", "Si–N 1.87 Å, order 0.80"], "forming": ["Ru–N 2.12 Å, order 0.49", "Si–C 2.07 Å, order 0.69"], "charge_on_the_first_reactants_atoms_e": 0.18, "structure_Å": "Ru 0.00 0.00 0.00; C -1.46 1.53 -0.52; H -1.34 2.59 -0.31; C -0.98 0.83 -1.69; H -0.46 1.28 -2.54; C -1.34 -0.55 -1.55; H -1.13 -1.34 -2.27; C -2.03 -0.70 -0.30; H -2.44 -1.63 0.09; C -2.10 0.59 0.33; H -2.54 0.80 1.30; C 0.60 -1.47 1.75; H -0.20 -1.67 2.46; C 1.76 -0.74 2.00; H 1.98 -0.25 2.95; C 2.67 -0.74 0.84; H 3.64 -1.22 1.04; C 1.82 -1.39 -0.20; H 2.18 -1.65 -1.20; C 0.68 -1.98 0.39; H 0.03 -2.75 -0.04; N 1.47 1.52 0.20; H 1.24 2.05 1.04; H 1.38 2.19 -0.56; Si 3.30 1.15 0.30; N 4.12 0.46 -1.06; H 4.25 -0.52 -1.21; H 4.46 1.03 -1.81; N 3.94 1.40 1.91; H 4.17 0.63 2.52; H 4.59 2.16 2.05; N 3.63 2.84 -0.31; H 3.31 3.59 0.30; H 4.61 3.03 -0.50"}, {"no_barrier": "On the potential the free products can fall together into an intermediate with both the old and the new bonds with no barrier. ωB97X-D3(BJ) single points at 18 places on that approach, from +5 to -137 kJ/mol over those molecules in their lowest spins, show none over 4 kJ/mol, though one between two of them wouldn't show, and that functional and basis tend to bind more than ωB97M-V does."}], "lowest_complexes_found": [{"what": "an intermediate with both the old and the new bonds", "enthalpy_over_the_free_reactants_at_298_K_kJ_mol": {"ωB97M-V": 185.6, "PW6B95-D3(BJ)": 188.7, "PBE0-D3(BJ)": 173.4, "r²SCAN-D4": 170.9, "range": "17.8 kJ/mol, 10% of their mean size", "signs": "agree"}, "entropy_at_298_K_J_mol_K": -186.9, "parting": ["Ru–C 2.22 Å, order 0.58; summed over that group's 5 donor atoms, 1.14", "Si–N 1.95 Å, order 0.78"], "forming": ["Ru–N 2.10 Å, order 0.56", "Si–C 1.92 Å, order 0.91"], "other_bonds_between_the_two": ["Ru–N 2.13 Å, order 0.53"], "charge_on_the_first_reactants_atoms_e": 0.07}]}], "rates": {"caution": "Some of these results are doubtful; see the notes after them.", "°C": [100, 200, 300, 400], "log10_rate_constant_cm3_per_molecule_and_s": {"ωB97M-V": [-54.4, -44.1, -37.6, -33.8], "PW6B95-D3(BJ)": [-54.6, -44.3, -37.7, -33.8], "PBE0-D3(BJ)": [-53.4, -43.3, -36.8, -32.9], "r²SCAN-D4": [-52.7, -42.8, -36.3, -32.2], "range": [1.9, 1.5, 1.4, 1.6]}, "ωB97M-V_log10_chance_per_collision": [-44.8, -34.6, -28.1, -24.4], "ωB97M-V_limited_at_300_°C_by": "the products' parting, so this is only a ceiling, and the need to line up can make the real rate far lower", "ωB97M-V_tunnelling_factor_at_the_highest_saddle": [1.0, 1.0, 1.0, 1.0], "notes_on_the_results": {"caution": ["The other search's path has a saddle, whose enthalpy in ωB97M-V is +277 kJ/mol over the free reactants, and gives a log10 rate constant of -39.8 at 300 °C. The path here may go through as narrow a pass, whose entropy its ceiling leaves out, so the real rate may be as low as that."]}}, "doubts": ["Some of these results are doubtful; see the notes after them."], "notes_on_the_results": {"doubts": ["The other search's path has a saddle, whose enthalpy in ωB97M-V is +277 kJ/mol over the free reactants, and gives a log10 rate constant of -39.8 at 300 °C. The path here may go through as narrow a pass, whose entropy its ceiling leaves out, so the real rate may be as low as that."]}, "run_times": ["search over shapes, conformers and spins, with the learned potential OrbMol-v2, 4 runs (13 to 21 atoms): 44 to 160 s each on 4 vCPUs (AMD EPYC).", "ωB97X-D3(BJ) relaxations and vibrations, and single points in four functionals, in PySCF, 4 runs (13 to 21 atoms): 249 to 1,878 s each on 8 vCPUs (AMD EPYC).", "search for a reaction's path, with the learned potential OrbMol-v2, 2 runs (34 atoms): 2,149 to 2,394 s each on 16 vCPUs (AMD EPYC).", "ωB97X-D3(BJ) saddle search and vibrations, and single points in four functionals, in PySCF, 3 runs (34 atoms): 3,912 to 5,869 s each on 32 vCPUs (AMD EPYC, Intel Xeon).", "ωB97X-D3(BJ) relaxation of a complex, its vibrations, and single points in four functionals, in PySCF, 2 runs (34 atoms): 5,866 to 8,335 s each on 32 vCPUs (AMD EPYC).", "ωB97X-D3(BJ) single points along a path, in PySCF (34 atoms): 3,018 s on 32 vCPUs (AMD EPYC)."]}